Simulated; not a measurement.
{"formula": "La6OsCl10", "space_group": "P-1", "property": "orbital make-up of the electronic states", "method": {"name": "r²SCAN+rVV10, with Löwdin's projections of the states", "program": "our DFT code", "known_error": "In our tests on 61 crystals, our DFT code and VASP agreed within 0.05 eV on a centre and 1 point on a share nine times in ten, but another choice of orbitals often changes a share by 10 to 60% of itself, and typically moves a centre by 0.1 eV, or by 0.3 for an early metal's d and 0.7 for a metal's p."}, "notes": ["Our DFT code projects the states on free atoms' orbitals, made orthogonal by Löwdin's method, and our own script averages over energy, so counts and shares are approximate.", "A shell's centre is the mean energy of the middle 80% of its filled states, over all its element's atoms, and its marks are the means around their 10% and 90% points. Its count includes its share of the bonds, so a formally empty shell has one too.", "Energies are from the valence-band top, and states are counted down to −12 eV, or −17 for La 5d and Cl 3p. A shell may have gaps between its marks, so its centre is a mean and needn't be a level. Weight in a distant band can pull a mark far out, and the centre too.", "The shares of the highest filled and the lowest empty state are means over any states that are degenerate with them. Those within 0.3 eV can differ, since a flatter band nearby can outweigh that state.", "The rest of the states lies in shells that aren't named, such as most elements' outer s, or in no orbital, as between the atoms. Most metals' empty p shells aren't projected on, so their neighbours' counts and shares take in part of that weight.", "The d shell of La is wide enough to take in part of the neighbours' states, so its weight in the filled states can be too high.", "The f shell of La is empty in the free atom, so its count is mixed in from other states, and its weight in the filled states depends much on the projection.", "r²SCAN puts the empty f levels of La too low, so their share of the lowest empty states can be too high.", "These states are calculated without spin–orbit coupling, which would split Os 5d."], "caution": "The crystal's structure or ground state is in some doubt; see the notes after the results.", "values": {"filled_shells": {"La 5d": {"electrons_per_atom": 1.7, "centre_eV": -3.34, "lower_mark_eV": -6.6, "upper_mark_eV": -0.1}, "La 4f": {"electrons_per_atom": 0.2, "centre_eV": -3.1, "lower_mark_eV": -6.0, "upper_mark_eV": -0.2}, "Os 5d": {"electrons_per_atom": 6.8, "centre_eV": -2.19, "lower_mark_eV": -2.7, "upper_mark_eV": -1.8}, "Cl 3p": {"electrons_per_atom": 5.4, "centre_eV": -5.71, "lower_mark_eV": -6.7, "upper_mark_eV": -4.7}}, "shares_within_0.3_eV_of_the_valence_band_top_percent": {"La 5d": 75, "La 4f": 6, "Cl 3p": 4, "the rest": 16}, "shares_within_0.3_eV_of_the_conduction_band_bottom_percent": {"La 5d": 70, "La 4f": 12, "Cl 3p": 4, "the rest": 14}, "shares_of_the_highest_filled_state_percent": {"La 5d": 73, "La 4f": 6, "Cl 3p": 5, "the rest": 16}, "shares_of_the_lowest_empty_state_percent": {"La 5d": 72, "La 4f": 10, "Cl 3p": 3, "the rest": 15}}, "structure": {"cell": {"a": 7.439, "b": 9.485, "c": 9.232, "alpha": 120.12, "beta": 98.58, "gamma": 107.84}, "sites": [["La", "2i", -0.0162, 0.6257, 0.8198], ["La", "2i", 0.1602, 0.0661, 0.7625], ["La", "2i", 0.372, 0.1631, 0.2365], ["Os", "1a", 0, 0, 0], ["Cl", "2i", 0.1533, 0.4099, 0.9119], ["Cl", "2i", 0.1665, 0.7086, 0.5796], ["Cl", "2i", 0.2379, 0.0197, 0.4375], ["Cl", "2i", 0.4493, 0.5247, 0.3321], ["Cl", "2i", 0.4315, 0.8276, 0.0299]], "relaxed_in": "r²SCAN+rVV10", "starting_structure": "a guess, made by putting other elements into another crystal's structure, and relaxing or resizing it with learned potentials"}, "ground_state": {"method": "r²SCAN+rVV10", "program": "our DFT code", "energy_above_hull_meV_per_atom": 29, "magnetic_order": "none"}, "notes_on_the_results": {"notes": ["The remaining notes are on the crystal's structure and ground state.", "The crystal's relaxation moved far from the starting structure.", "Started from a learned potential's guess instead, DFT relaxes the crystal into another form, with space group P-1 and 29.43 Å³ per atom, which is 14 meV per atom lower, and which the energy above the hull doesn't count.", "In r²SCAN+rVV10, a gap as narrow as this crystal's is often half the real one, or less."]}, "run_times": {"this_property": ["Our DFT code, r²SCAN+rVV10 single point with density of states (17 atoms, 80 k-points, 504-point k-mesh for the density of states): 99 s on 16 vCPUs (Intel Xeon)."]}}